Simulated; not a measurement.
{"material": "Imm2 Cu₂GeTe₃(010) on Cm InGa₃N₄(010) [wurtzite (11-20)]", "family": "metals on semiconductors and insulators", "design": {"substrate": "InGa3N4", "film": "Cu2GeTe3", "fit": 1}, "method": "One abrupt interface between two stoichiometric slabs in vacuum, at 0 K, with the film strained to the substrate. Indices are on the axes of each space group's standard setting. Each crystal was relaxed beforehand in r²SCAN+rVV10 in VASP. The learned potential PET-MAD ranked its faces and endings, and with D3 chose the arrangement, and but for magnetic metals and some other magnets set the film's thinning and inner displacements and each slab's far face, which DFT holds as they are. r²SCAN+rVV10 in our DFT code (PAW, 480 eV, dipole correction) relaxed up to 6 Å on each side of the interface, and the same atoms of each slab alone, for up to three pairs of endings. The values are those of the pair with the highest work of separation less the cost of its two cuts, which is the potential's less what the bare slabs gain in DFT. Band edges are those of the unstrained bulk crystals in HSE06, plus any spin–orbit shift from r²SCAN in VASP, lined up by the atoms' potentials in each slab's middle, and followed to the interface along any field there.", "check_against_measurements": {"summary": "The barriers were compared with published measurements on 249 pairs, whatever face was measured and with a pair's two barriers related by its measured gap, and were 0.45 eV off for electrons and 0.53 for holes (root mean square), with the largest misses on wide gaps. Their differences between two substrates under one metal beat predicting none, though for electrons only narrowly without the gaps of over 5 eV, but those between two metals on one substrate didn't: they were 0.44 eV off against 0.38, though 70% of those measured at 0.2 eV or more had the right sign. The works were compared with those of 62 pairs, mostly from liquid drops on ceramics or glass and then raised by 28% (the median by which the solid metals' calculated surface energies exceed their liquids' measured surface tensions), and were 0.76 J/m² too high on average, most of all on nitrides, SiC and diamond, and their differences were worse than predicting none (1.04 against 0.54 J/m²). The dipole is unchecked. Where two metals' barriers were calculated to differ by 0.65 eV or more, the measured difference was typically a third of that, so a ranking of metals is the calculation's, and may not hold in real contacts. The 25 electron barriers that were calculated at 0.6 eV or less, with 1.5 eV or more for holes, were 0.5 eV too low on average. About a fifth of the library was added after this comparison: most of its magnets, ordered alloys and semimetals, every crystal of over 24 atoms, and those with Pr, Nd or a noble gas. Eleven electron barriers with those metals, seven of them Cr's, were then 0.77 eV off, or 0.43 without Cr on BN, which was 2.2 eV too low. Three more were stopped unfinished.", "properties": {"electron barrier": {"bar": "missed, with an error in a change of substrate of 0.63 eV, against a bar of 0.40 and 1.31 for predicting no change", "least_change_taken_as_resolved": "0.65 eV"}, "hole barrier": {"bar": "missed, with an error in a change of substrate of 0.80 eV, against a bar of 0.40 and 1.71 for predicting no change", "least_change_taken_as_resolved": "0.8 eV"}}, "failed": {"a barrier's change between two metals on one substrate": "an error of 0.44 eV, against a bar of 0.40 and 0.38 for predicting no change", "work of separation": "an error in a change of 1.04 J/m², against a bar of 0.45 and 0.54 for predicting no change"}}, "known_limit": "Against measurements of liquid metals on crystals with a gap, this method's works of separation did worse than predicting no change. They are those of ideal, clean faces, and can be many times the measured ones, above all on diamond, SiC and nitrides. Our DFT code often warns that a k-mesh, which is shifted off Γ, lacks the crystal's symmetry. For 107 bulk crystals with that warning, the HSE06 gaps were within 0.1 eV of VASP's. Its effect on the slabs is untested.", "warnings": ["InGa₃N₄ is a small ordered cell, which stands for a crystal whose mixed atoms are usually disordered. Its gap and band edges may differ from a random one's by a few tenths of an eV.", "Nothing tests how far the two crystals would react in time, or whether this interface could be grown. Other faces, endings or oxygen contents can give very different values."], "substrate": {"formula": "InGa3N4", "space_group": "Cm", "lattice_lengths_A": [12.058, 3.263, 5.677], "face": "(010)", "cells_in_the_ending": 1, "outer_planes_before_relaxing": "InGa₃N₄, InGa₃N₄ at 1.6 Å", "on_the_relaxed_bare_face": "each element's outermost atom lies at a depth of 0.0 Å for N, 0.1 Å for In and 0.4 Å for Ga", "hse06_gap_eV": 2.19, "r2scan_rvv10_gap_without_spin_orbit_coupling_eV": 1.36, "spin_orbit_coupling_included": true, "bare_ionisation_energy_eV": 6.17, "bare_electron_affinity_eV": 3.99}, "film": {"formula": "Cu2GeTe3", "space_group": "Imm2", "lattice_lengths_A": [4.28, 12.592, 5.886], "face": "(010)", "cells_in_the_ending": 1, "outer_planes_before_relaxing": "CuTe, GeTe at 2.2 Å", "on_the_relaxed_bare_face": "each element's outermost atom lies at a depth of 0.0 Å for Te, 0.7 Å for Cu and 2.3 Å for Ge", "note": "The lattice lengths are the unstrained crystal's, and the bare levels the strained film's.", "bare_work_function_eV": 4.65}, "fit": "5 cells of Cu₂GeTe₃(010) on 2 of InGa₃N₄(010), with [001] along [001], in 121.1 Å² and 284 atoms; the film is strained by −0.3% and −3.6% in the plane and +1.9% along its normal", "values": {"electron_barrier_eV": 0.55, "hole_barrier_eV": 1.64, "work_of_separation_J_per_m2": 0.83, "shortest_distance_across_A": 1.92, "interface_dipole_eV": 0.12}, "standard_errors": {}, "definitions": {"electron_barrier_eV": "The substrate's conduction edge less the Fermi level.", "hole_barrier_eV": "The Fermi level less the substrate's valence edge.", "work_of_separation_J_per_m2": "The energy to part the interface into two relaxed slabs, with the film still strained.", "shortest_distance_across_A": "The shortest distance between an atom of the substrate and one of the film.", "interface_dipole_eV": "How far joining raises the film's levels against the substrate's, from where a common vacuum level puts them."}, "search": ["the learned potential PET-MAD, with D3's dispersion, relaxed 32 placings, and has a work of separation of 0.85 J/m² for this one", "InGa₃N₄ ends, before relaxing and in one cell of its face, in InGa₃N₄, InGa₃N₄ at 1.6 Å", "Cu₂GeTe₃ ends, before relaxing and in one cell of its face, in CuTe, GeTe at 2.2 Å", "InGa₃N₄'s indices are on its ordered cell's axes, and its (010) is the (11-20) face of its parent wurtzite"], "other_endings": [], "bonding": "shortest distance across 1.92 Å (Cu–N, the film's atom first); contacts within 1.17 times their covalent radii and 0.7 Å of both atoms' shortest: Cu–N 3.3 per nm² at 1.92–2.02 Å, Te–N 0.8 per nm² at 2.20 Å, Cu–Ga 1.7 per nm² at 2.48–2.56 Å, Te–Ga 0.8 per nm² at 2.77 Å, Te–In 1.7 per nm² at 2.84 Å", "structure": {"cell_A": [[5.677, 0.0, 0.0], [0.103, 21.331, 0.0], [0.0, 0.0, 48.0]], "symbols": "In Ga Ga Ga N N N N In Ga Ga Ga N N N N In Ga Ga Ga N N N N In Ga Ga Ga N N N N In Ga Ga Ga N N N N In Ga Ga Ga N N N N In Ga Ga Ga N N N N In Ga Ga Ga N N N N In Ga Ga Ga N N N N In Ga Ga Ga N N N N In Ga Ga Ga N N N N In Ga Ga Ga N N N N In Ga Ga Ga N N N N In Ga Ga Ga N N N N In Ga Ga Ga N N N N In Ga Ga Ga N N N N In Ga Ga Ga N N N N In Ga Ga Ga N N N N In Ga Ga Ga N N N N In Ga Ga Ga N N N N In Ga Ga Ga N N N N In Ga Ga Ga N N N N In Ga Ga Ga N N N N In Ga Ga Ga N N N N In Ga Ga Ga N N N N In Ga Ga Ga N N N N In Ga Ga Ga N N N N In Ga Ga Ga N N N N Te Cu Ge Te Cu Te Te Cu Ge Te Cu Te Te Cu Ge Te Cu Te Te Cu Ge Te Cu Te Te Cu Ge Te Cu Te Te Cu Ge Te Cu Te Te Cu Ge Te Cu Te Te Cu Ge Te Cu Te Te Cu Ge Te Cu Te Te Cu Ge Te Cu Te", "substrate_atoms": 224, "positions_from_the_learned_potential_A": [[2.76, 5.26, 6.92], [1.18, 2.55, 7.22], [2.69, 21.25, 7.19], [1.16, 7.87, 7.27], [2.9, 3.23, 6.98], [0.99, 0.77, 6.77], [2.8, 8.75, 7.11], [0.87, 6.09, 6.93], [5.63, 0.02, 8.44], [3.83, 8.04, 8.58], [5.7, 5.36, 8.51], [3.82, 2.66, 8.56], [5.69, 8.57, 8.64], [3.92, 6.1, 8.47], [0.02, 3.35, 8.57], [3.65, 0.7, 8.58], [2.88, 5.35, 10.17], [0.97, 2.7, 10.24], [2.79, 0.01, 10.23], [0.98, 7.96, 10.25], [2.87, 3.22, 10.22], [1.02, 0.77, 10.15], [2.85, 8.67, 10.23], [0.86, 6.0, 10.19], [0.0, 0.0, 11.83], [3.82, 8.04, 11.83], [5.67, 5.35, 11.83], [3.78, 2.62, 11.83], [0.04, 8.54, 11.83], [3.91, 6.12, 11.83], [5.66, 3.35, 11.83], [3.67, 0.67, 11.83], [2.87, 5.33, 13.46], [0.95, 2.71, 13.46], [2.81, 0.02, 13.46], [0.97, 7.96, 13.46], [2.86, 3.21, 13.46], [1.05, 0.78, 13.46], [2.85, 8.68, 13.46], [0.86, 6.0, 13.46], [0.0, 0.0, 15.09], [3.82, 8.04, 15.09], [5.67, 5.35, 15.09], [3.78, 2.62, 15.09], [0.04, 8.54, 15.09], [3.91, 6.12, 15.09], [5.66, 3.35, 15.09], [3.67, 0.67, 15.09], [2.87, 5.33, 16.73], [0.95, 2.71, 16.73], [2.81, 0.02, 16.73], [0.97, 7.96, 16.73], [2.86, 3.21, 16.73], [1.05, 0.78, 16.73], [2.85, 8.68, 16.73], [0.86, 6.0, 16.73], [0.0, 0.0, 18.36], [3.82, 8.04, 18.36], [5.67, 5.35, 18.36], [3.78, 2.62, 18.36], [0.04, 8.54, 18.36], [3.91, 6.12, 18.36], [5.66, 3.35, 18.36], [3.67, 0.67, 18.36], [2.87, 5.33, 19.99], [0.95, 2.71, 19.99], [2.81, 0.02, 19.99], [0.97, 7.96, 19.99], [2.86, 3.21, 19.99], [1.05, 0.78, 19.99], [2.85, 8.68, 19.99], [0.86, 6.0, 19.99], [0.0, 0.0, 21.62], [3.82, 8.04, 21.62], [5.67, 5.35, 21.62], [3.78, 2.62, 21.62], [0.04, 8.54, 21.62], [3.91, 6.12, 21.62], [5.66, 3.35, 21.62], [3.67, 0.67, 21.62], [2.87, 5.33, 23.25], [0.95, 2.71, 23.25], [2.81, 0.02, 23.25], [0.97, 7.96, 23.25], [2.86, 3.21, 23.25], [1.05, 0.78, 23.25], [2.85, 8.68, 23.25], [0.86, 6.0, 23.25], [0.03, 0.01, 24.96], [3.84, 8.03, 24.83], [5.68, 5.33, 24.86], [3.79, 2.63, 24.83], [0.04, 8.57, 24.84], [3.91, 6.1, 24.94], [5.66, 3.34, 24.83], [3.68, 0.68, 24.91], [2.89, 5.38, 26.66], [0.96, 2.7, 26.46], [2.83, 0.05, 26.58], [1.02, 8.01, 26.42], [2.81, 3.28, 26.42], [1.06, 0.79, 26.65], [2.89, 8.69, 26.44], [0.9, 6.08, 26.49], [0.16, 21.33, 28.39], [3.91, 8.08, 28.01], [5.6, 5.3, 27.93], [3.94, 2.62, 27.81], [0.09, 8.7, 28.0], [4.0, 6.2, 28.34], [5.56, 3.47, 27.84], [3.75, 0.78, 28.17], [2.82, 15.93, 6.92], [1.23, 13.22, 7.22], [2.64, 10.59, 7.19], [1.21, 18.54, 7.27], [2.95, 13.89, 6.98], [1.04, 11.44, 6.77], [2.85, 19.41, 7.11], [0.92, 16.76, 6.93], [5.68, 10.68, 8.44], [3.88, 18.7, 8.58], [5.75, 16.03, 8.51], [3.87, 13.32, 8.56], [5.74, 19.24, 8.64], [3.98, 16.77, 8.47], [0.07, 14.01, 8.57], [3.7, 11.37, 8.58], [2.93, 16.01, 10.17], [1.02, 13.37, 10.24], [2.84, 10.68, 10.23], [1.03, 18.62, 10.25], [2.92, 13.88, 10.22], [1.07, 11.43, 10.15], [2.9, 19.33, 10.23], [0.91, 16.66, 10.19], [0.05, 10.67, 11.83], [3.87, 18.71, 11.83], [5.73, 16.02, 11.83], [3.83, 13.29, 11.83], [0.09, 19.21, 11.83], [3.97, 16.78, 11.83], [5.71, 14.01, 11.83], [3.72, 11.33, 11.83], [2.92, 16.0, 13.46], [1.0, 13.38, 13.46], [2.86, 10.69, 13.46], [1.02, 18.62, 13.46], [2.91, 13.87, 13.46], [1.1, 11.45, 13.46], [2.9, 19.34, 13.46], [0.91, 16.67, 13.46], [0.05, 10.67, 15.09], [3.87, 18.71, 15.09], [5.73, 16.02, 15.09], [3.83, 13.29, 15.09], [0.09, 19.21, 15.09], [3.97, 16.78, 15.09], [5.71, 14.01, 15.09], [3.72, 11.33, 15.09], [2.92, 16.0, 16.73], [1.0, 13.38, 16.73], [2.86, 10.69, 16.73], [1.02, 18.62, 16.73], [2.91, 13.87, 16.73], [1.1, 11.45, 16.73], [2.9, 19.34, 16.73], [0.91, 16.67, 16.73], [0.05, 10.67, 18.36], [3.87, 18.71, 18.36], [5.73, 16.02, 18.36], [3.83, 13.29, 18.36], [0.09, 19.21, 18.36], [3.97, 16.78, 18.36], [5.71, 14.01, 18.36], [3.72, 11.33, 18.36], [2.92, 16.0, 19.99], [1.0, 13.38, 19.99], [2.86, 10.69, 19.99], [1.02, 18.62, 19.99], [2.91, 13.87, 19.99], [1.1, 11.45, 19.99], [2.9, 19.34, 19.99], [0.91, 16.67, 19.99], [0.05, 10.67, 21.62], [3.87, 18.71, 21.62], [5.73, 16.02, 21.62], [3.83, 13.29, 21.62], [0.09, 19.21, 21.62], [3.97, 16.78, 21.62], [5.71, 14.01, 21.62], [3.72, 11.33, 21.62], [2.92, 16.0, 23.25], [1.0, 13.38, 23.25], [2.86, 10.69, 23.25], [1.02, 18.62, 23.25], [2.91, 13.87, 23.25], [1.1, 11.45, 23.25], [2.9, 19.34, 23.25], [0.91, 16.67, 23.25], [0.06, 10.7, 24.92], [3.88, 18.7, 24.83], [5.71, 16.02, 24.88], [3.82, 13.31, 24.85], [5.77, 19.21, 24.84], [3.93, 16.76, 24.97], [5.69, 14.01, 24.84], [3.72, 11.35, 24.89], [2.88, 16.0, 26.67], [0.94, 13.38, 26.49], [2.88, 10.68, 26.5], [1.02, 18.65, 26.49], [2.82, 13.88, 26.49], [1.11, 11.44, 26.59], [2.88, 19.37, 26.46], [0.89, 16.67, 26.53], [0.14, 10.84, 28.37], [4.07, 18.66, 27.77], [5.61, 15.91, 28.06], [3.89, 13.16, 27.89], [5.74, 19.31, 27.96], [3.95, 16.85, 28.33], [5.53, 14.03, 27.94], [3.75, 11.27, 28.16], [4.28, 1.38, 41.23], [5.49, 20.57, 40.55], [3.15, 1.38, 38.92], [1.62, 20.58, 38.84], [0.24, 20.57, 36.71], [4.49, 1.38, 36.68], [1.74, 20.66, 34.65], [3.1, 1.42, 34.48], [0.33, 20.7, 32.47], [4.37, 1.53, 32.24], [2.82, 1.57, 29.74], [1.89, 3.84, 30.32], [4.3, 5.65, 41.23], [5.41, 3.51, 40.55], [3.17, 5.64, 38.92], [1.54, 3.51, 38.84], [0.16, 3.51, 36.71], [4.51, 5.65, 36.68], [1.71, 3.53, 34.69], [3.07, 5.65, 34.58], [0.42, 3.58, 32.45], [4.55, 5.79, 32.46], [3.61, 5.76, 30.16], [1.36, 7.97, 29.65], [4.32, 9.91, 41.23], [5.43, 7.77, 40.55], [3.19, 9.91, 38.92], [1.56, 7.78, 38.84], [0.18, 7.77, 36.71], [4.53, 9.91, 36.68], [1.77, 7.78, 34.81], [3.15, 9.86, 34.52], [0.73, 7.78, 32.43], [4.4, 9.65, 32.29], [2.96, 9.97, 29.48], [1.65, 11.97, 30.49], [4.34, 14.18, 41.23], [5.45, 12.04, 40.55], [3.21, 14.18, 38.92], [1.58, 12.05, 38.84], [0.2, 12.04, 36.71], [4.55, 14.18, 36.68], [1.69, 11.92, 34.67], [2.94, 14.12, 34.69], [0.14, 11.85, 32.59], [4.35, 14.09, 32.57], [2.64, 14.24, 30.74], [1.48, 16.39, 30.29], [4.36, 18.45, 41.23], [5.47, 16.3, 40.55], [3.23, 18.44, 38.92], [1.6, 16.31, 38.84], [0.22, 16.3, 36.71], [4.57, 18.44, 36.68], [1.7, 16.33, 34.65], [3.03, 18.49, 34.6], [0.19, 16.3, 32.54], [4.36, 18.49, 32.38], [3.77, 17.5, 30.14], [1.97, 20.65, 30.48]], "relaxed_positions_A": [[2.76, 5.26, 6.92], [1.18, 2.55, 7.22], [2.69, 21.25, 7.19], [1.16, 7.87, 7.27], [2.9, 3.23, 6.98], [0.99, 0.77, 6.77], [2.8, 8.75, 7.11], [0.87, 6.09, 6.93], [5.63, 0.02, 8.44], [3.83, 8.04, 8.58], [5.7, 5.36, 8.51], [3.82, 2.66, 8.56], [5.69, 8.57, 8.64], [3.92, 6.1, 8.47], [0.02, 3.35, 8.57], [3.65, 0.7, 8.58], [2.88, 5.35, 10.17], [0.97, 2.7, 10.24], [2.79, 0.01, 10.23], [0.98, 7.96, 10.25], [2.87, 3.22, 10.22], [1.02, 0.77, 10.15], [2.85, 8.67, 10.23], [0.86, 6.0, 10.19], [0.0, 0.0, 11.83], [3.82, 8.04, 11.83], [5.67, 5.35, 11.83], [3.78, 2.62, 11.83], [0.04, 8.54, 11.83], [3.91, 6.12, 11.83], [5.66, 3.35, 11.83], [3.67, 0.67, 11.83], [2.87, 5.33, 13.46], [0.95, 2.71, 13.46], [2.81, 0.02, 13.46], [0.97, 7.96, 13.46], [2.86, 3.21, 13.46], [1.05, 0.78, 13.46], [2.85, 8.68, 13.46], [0.86, 6.0, 13.46], [0.0, 0.0, 15.09], [3.82, 8.04, 15.09], [5.67, 5.35, 15.09], [3.78, 2.62, 15.09], [0.04, 8.54, 15.09], [3.91, 6.12, 15.09], [5.66, 3.35, 15.09], [3.67, 0.67, 15.09], [2.87, 5.33, 16.73], [0.95, 2.71, 16.73], [2.81, 0.02, 16.73], [0.97, 7.96, 16.73], [2.86, 3.21, 16.73], [1.05, 0.78, 16.73], [2.85, 8.68, 16.73], [0.86, 6.0, 16.73], [0.0, 0.0, 18.36], [3.82, 8.04, 18.36], [5.67, 5.35, 18.36], [3.78, 2.62, 18.36], [0.04, 8.54, 18.36], [3.91, 6.12, 18.36], [5.66, 3.35, 18.36], [3.67, 0.67, 18.36], [2.87, 5.33, 19.99], [0.95, 2.71, 19.99], [2.81, 0.02, 19.99], [0.97, 7.96, 19.99], [2.86, 3.21, 19.99], [1.05, 0.78, 19.99], [2.85, 8.68, 19.99], [0.86, 6.0, 19.99], [0.0, 0.0, 21.62], [3.82, 8.04, 21.62], [5.67, 5.35, 21.62], [3.78, 2.62, 21.62], [0.04, 8.54, 21.62], [3.91, 6.12, 21.62], [5.66, 3.35, 21.62], [3.67, 0.67, 21.62], [2.87, 5.33, 23.25], [0.95, 2.71, 23.25], [2.81, 0.02, 23.25], [0.97, 7.96, 23.25], [2.86, 3.21, 23.25], [1.05, 0.78, 23.25], [2.85, 8.68, 23.25], [0.86, 6.0, 23.25], [0.04, 0.01, 24.97], [3.84, 8.03, 24.83], [5.68, 5.33, 24.86], [3.79, 2.64, 24.84], [0.04, 8.58, 24.83], [3.91, 6.1, 24.94], [5.66, 3.34, 24.82], [3.68, 0.68, 24.9], [2.9, 5.39, 26.67], [0.96, 2.71, 26.47], [2.84, 0.05, 26.57], [1.01, 8.02, 26.4], [2.81, 3.28, 26.43], [1.07, 0.79, 26.66], [2.88, 8.69, 26.44], [0.91, 6.08, 26.47], [0.17, 21.34, 28.39], [3.9, 8.09, 28.03], [5.61, 5.3, 27.92], [3.93, 2.62, 27.83], [0.07, 8.73, 27.95], [4.01, 6.2, 28.34], [5.56, 3.47, 27.85], [3.77, 0.77, 28.16], [2.82, 15.93, 6.92], [1.23, 13.22, 7.22], [2.64, 10.59, 7.19], [1.21, 18.54, 7.27], [2.95, 13.89, 6.98], [1.04, 11.44, 6.77], [2.85, 19.41, 7.11], [0.92, 16.76, 6.93], [5.68, 10.68, 8.44], [3.88, 18.7, 8.58], [5.75, 16.03, 8.51], [3.87, 13.32, 8.56], [5.74, 19.24, 8.64], [3.98, 16.77, 8.47], [0.07, 14.01, 8.57], [3.7, 11.37, 8.58], [2.93, 16.01, 10.17], [1.02, 13.37, 10.24], [2.84, 10.68, 10.23], [1.03, 18.62, 10.25], [2.92, 13.88, 10.22], [1.07, 11.43, 10.15], [2.9, 19.33, 10.23], [0.91, 16.66, 10.19], [0.05, 10.67, 11.83], [3.87, 18.71, 11.83], [5.73, 16.02, 11.83], [3.83, 13.29, 11.83], [0.09, 19.21, 11.83], [3.97, 16.78, 11.83], [5.71, 14.01, 11.83], [3.72, 11.33, 11.83], [2.92, 16.0, 13.46], [1.0, 13.38, 13.46], [2.86, 10.69, 13.46], [1.02, 18.62, 13.46], [2.91, 13.87, 13.46], [1.1, 11.45, 13.46], [2.9, 19.34, 13.46], [0.91, 16.67, 13.46], [0.05, 10.67, 15.09], [3.87, 18.71, 15.09], [5.73, 16.02, 15.09], [3.83, 13.29, 15.09], [0.09, 19.21, 15.09], [3.97, 16.78, 15.09], [5.71, 14.01, 15.09], [3.72, 11.33, 15.09], [2.92, 16.0, 16.73], [1.0, 13.38, 16.73], [2.86, 10.69, 16.73], [1.02, 18.62, 16.73], [2.91, 13.87, 16.73], [1.1, 11.45, 16.73], [2.9, 19.34, 16.73], [0.91, 16.67, 16.73], [0.05, 10.67, 18.36], [3.87, 18.71, 18.36], [5.73, 16.02, 18.36], [3.83, 13.29, 18.36], [0.09, 19.21, 18.36], [3.97, 16.78, 18.36], [5.71, 14.01, 18.36], [3.72, 11.33, 18.36], [2.92, 16.0, 19.99], [1.0, 13.38, 19.99], [2.86, 10.69, 19.99], [1.02, 18.62, 19.99], [2.91, 13.87, 19.99], [1.1, 11.45, 19.99], [2.9, 19.34, 19.99], [0.91, 16.67, 19.99], [0.05, 10.67, 21.62], [3.87, 18.71, 21.62], [5.73, 16.02, 21.62], [3.83, 13.29, 21.62], [0.09, 19.21, 21.62], [3.97, 16.78, 21.62], [5.71, 14.01, 21.62], [3.72, 11.33, 21.62], [2.92, 16.0, 23.25], [1.0, 13.38, 23.25], [2.86, 10.69, 23.25], [1.02, 18.62, 23.25], [2.91, 13.87, 23.25], [1.1, 11.45, 23.25], [2.9, 19.34, 23.25], [0.91, 16.67, 23.25], [0.06, 10.7, 24.93], [3.88, 18.7, 24.83], [5.71, 16.02, 24.89], [3.82, 13.31, 24.86], [5.77, 19.21, 24.83], [3.93, 16.76, 24.96], [5.69, 14.01, 24.83], [3.72, 11.36, 24.88], [2.89, 16.01, 26.68], [0.94, 13.39, 26.49], [2.88, 10.68, 26.5], [1.03, 18.65, 26.48], [2.82, 13.89, 26.48], [1.11, 11.45, 26.6], [2.88, 19.37, 26.45], [0.89, 16.68, 26.53], [0.14, 10.85, 28.38], [4.07, 18.67, 27.78], [5.62, 15.93, 28.07], [3.89, 13.18, 27.9], [5.75, 19.31, 27.95], [3.96, 16.86, 28.33], [5.52, 14.05, 27.93], [3.75, 11.29, 28.15], [4.26, 1.37, 41.26], [5.48, 20.56, 40.58], [3.14, 1.36, 38.95], [1.61, 20.56, 38.86], [0.23, 20.56, 36.73], [4.47, 1.37, 36.7], [1.74, 20.65, 34.7], [3.07, 1.42, 34.51], [0.32, 20.69, 32.52], [4.35, 1.53, 32.28], [2.88, 1.52, 29.79], [1.91, 3.78, 30.36], [4.28, 5.63, 41.26], [5.4, 3.49, 40.58], [3.16, 5.63, 38.95], [1.52, 3.5, 38.86], [0.14, 3.49, 36.73], [4.49, 5.63, 36.7], [1.69, 3.54, 34.72], [3.09, 5.63, 34.58], [0.41, 3.6, 32.47], [4.54, 5.8, 32.47], [3.59, 5.72, 30.15], [1.29, 8.03, 29.64], [4.31, 9.9, 41.26], [5.42, 7.76, 40.58], [3.18, 9.89, 38.95], [1.54, 7.77, 38.86], [0.17, 7.76, 36.73], [4.51, 9.9, 36.7], [1.76, 7.74, 34.87], [3.14, 9.82, 34.52], [0.82, 7.71, 32.46], [4.42, 9.56, 32.3], [3.0, 9.98, 29.5], [1.66, 11.95, 30.51], [4.33, 14.17, 41.26], [5.44, 12.02, 40.58], [3.2, 14.16, 38.95], [1.56, 12.03, 38.86], [0.19, 12.02, 36.73], [4.54, 14.16, 36.7], [1.69, 11.89, 34.71], [2.93, 14.1, 34.72], [0.12, 11.8, 32.62], [4.32, 14.06, 32.59], [2.66, 14.22, 30.74], [1.48, 16.36, 30.33], [4.35, 18.43, 41.26], [5.46, 16.29, 40.58], [3.22, 18.43, 38.95], [1.58, 16.3, 38.86], [0.21, 16.29, 36.73], [4.56, 18.43, 36.7], [1.7, 16.31, 34.69], [3.02, 18.47, 34.61], [0.17, 16.27, 32.59], [4.35, 18.47, 32.4], [3.73, 17.5, 30.14], [1.94, 20.64, 30.51]], "largest_force_eV_per_A": 0.056}, "run_times": ["structure search with the learned potential PET-MAD and D3 (284 atoms): 860 s on 16 vCPUs (AMD EPYC).", "r²SCAN+rVV10 potentials and edges of a bulk crystal in our DFT code (8 atoms): 13 s on 16 vCPUs (AMD EPYC).", "HSE06 band edges of a bulk crystal in our DFT code (8 atoms): 9 s on 16 vCPUs (Intel Xeon).", "r²SCAN+rVV10 relaxation of a slab in our DFT code (284 atoms): 946 s on 60 vCPUs (AMD EPYC).", "r²SCAN+rVV10 single point of a slab in our DFT code, 2 runs (224 to 284 atoms): 272 to 551 s each on 60 vCPUs (AMD EPYC, Intel Xeon).", "r²SCAN+rVV10 relaxation of a slab in our DFT code, 2 runs (60 to 224 atoms): 143 to 1,000 s each on 16 vCPUs (Intel Xeon).", "r²SCAN+rVV10 single point of a slab in our DFT code (60 atoms): 177 s on 16 vCPUs (Intel Xeon)."]}